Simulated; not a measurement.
{"material": "Fd-3m CoCr₂O₄(111) on R-3m RbErO₂(0001)", "family": "junctions of semiconductors and insulators", "design": {"substrate": "RbErO2", "film": "CoCr2O4", "fit": 1}, "method": "One abrupt interface between two stoichiometric slabs in vacuum, at 0 K, with the film strained to the substrate. Indices are on the axes of each space group's standard setting. Each crystal was relaxed beforehand in r²SCAN+rVV10 in VASP. The learned potential PET-MAD ranked its faces and endings, and with D3 chose the arrangement, and but for magnetic metals and some other magnets set the film's thinning and inner displacements and each slab's far face, which DFT holds as they are. r²SCAN+rVV10 in our DFT code (PAW, 480 eV, dipole correction) relaxed up to 6 Å on each side of the interface, and the same atoms of each slab alone, for up to three pairs of endings. The values are those of the pair with the highest work of separation less the cost of its two cuts, which is the potential's less what the bare slabs gain in DFT. Band edges are those of the unstrained bulk crystals in HSE06, plus any spin–orbit shift from r²SCAN in VASP, lined up by the atoms' potentials in each slab's middle, and followed to the interface along any field there.", "check_against_measurements": {"summary": "The valence offsets were compared with published measurements on 103 pairs, whatever face was measured, and the conduction offsets on 40, many of them derived from measured gaps. They were 0.91 and 0.93 eV off (root mean square). Half of the valence offsets were within 0.38 eV, but 19 missed by over 1 eV, and the worst by 3.9 eV. Sorted afterwards, those with a face that is said to be made neutral by a partly filled plane, or with a warning of a field, did no better than predicting no change, and those with a gap of over 6 eV were about 1.2 eV off. The work and the dipole are unchecked. About a fifth of the library was added after this comparison: most of its magnets, ordered alloys and semimetals, every crystal of over 24 atoms, and those with Pr, Nd or a noble gas.", "properties": {"valence offset": {"bar": "missed, with a mean error in a change of 0.92 eV, against a bar of 0.35 and 1.76 for predicting no change", "least_change_taken_as_resolved": "0.95 eV"}, "conduction offset": {"bar": "missed, with a mean error in a change of 0.70 eV, against a bar of 0.35 and 1.42 for predicting no change", "least_change_taken_as_resolved": "0.95 eV"}}}, "known_limit": "Where our DFT code holds a lanthanide's 4f shell in the core, it uses pslibrary's PAW files with an added f projector. That projector was set by agreement with VASP, so a repeat in VASP isn't wholly independent. Our DFT code often warns that a k-mesh, which is shifted off Γ, lacks the crystal's symmetry. For 107 bulk crystals with that warning, the HSE06 gaps were within 0.1 eV of VASP's. Its effect on the slabs is untested.", "warnings": ["HSE06 can miss a magnet's gap by over 1 eV. It makes those of iron(III)'s and chromium(III)'s oxides too wide, and those of manganese(II)'s compounds too narrow.", "The 4f electrons of Er are held in the core, as for a trivalent atom, by pslibrary's PAW files with an added f projector that was set by agreement with VASP.", "Nothing tests how far the two crystals would react in time, or whether this interface could be grown. Other faces, endings or oxygen contents can give very different values."], "caution": "Some of these results are doubtful; see the notes after them.", "substrate": {"formula": "RbErO2", "space_group": "R-3m", "lattice_lengths_A": [3.425, 3.425, 19.4], "face": "(0001)", "cells_in_the_ending": 2, "outer_planes_before_relaxing": "Rb, O₂ at 2.1 Å", "on_the_relaxed_bare_face": "each element's outermost atom lies at a depth of 0.0 Å for Rb, 1.8 Å for O and 2.9 Å for Er", "hse06_gap_eV": 5.09, "r2scan_rvv10_gap_without_spin_orbit_coupling_eV": 4.09, "spin_orbit_coupling_included": true, "bare_ionisation_energy_eV": 2.19, "bare_electron_affinity_eV": -2.9}, "film": {"formula": "CoCr2O4", "space_group": "Fd-3m", "lattice_lengths_A": [8.302, 8.302, 8.302], "face": "(111)", "cells_in_the_ending": 2, "outer_planes_before_relaxing": "O, Co at 0.7 Å, Cr at 1.3 Å, Co at 1.8 Å", "on_the_relaxed_bare_face": "each element's outermost atom lies at a depth of 0.0 Å for O, 1.0 Å for Cr and 1.2 Å for Co", "note": "The lattice lengths are the unstrained crystal's, and the bare levels the strained film's.", "hse06_gap_eV": 3.85, "r2scan_rvv10_gap_without_spin_orbit_coupling_eV": 1.65, "spin_orbit_coupling_included": false, "bare_ionisation_energy_eV": 6.63, "bare_electron_affinity_eV": 2.78}, "fit": "2 cells of CoCr₂O₄(111) on 6 of RbErO₂(0001), with [10-1] along [1-100], in 60.9 Å² and 184 atoms; the film is strained by +1.0% and +1.0% in the plane and −0.6% along its normal", "values": {"valence_offset_eV": -1.38, "conduction_offset_eV": -2.62, "work_of_separation_J_per_m2": 0.29, "shortest_distance_across_A": 2.89, "interface_dipole_eV": 3.06, "alignment": "staggered (type II), with the lower conduction edge in CoCr₂O₄ and the higher valence edge in RbErO₂"}, "standard_errors": {}, "definitions": {"valence_offset_eV": "The film's valence edge less the substrate's.", "conduction_offset_eV": "The film's conduction edge less the substrate's.", "work_of_separation_J_per_m2": "The energy to part the interface into two relaxed slabs, with the film still strained.", "shortest_distance_across_A": "The shortest distance between an atom of the substrate and one of the film.", "interface_dipole_eV": "How far joining raises the film's levels against the substrate's, from where a common vacuum level puts them."}, "search": ["the learned potential PET-MAD, with D3's dispersion, relaxed 32 placings of 2 pairs of endings, and has a work of separation of 0.61 J/m² for this one", "RbErO₂(0001) is made neutral by a partly filled outer plane, and ends, before relaxing and in 2 cells of its face, in Rb, O₂ at 2.1 Å", "CoCr₂O₄(111) is made neutral by a partly filled outer plane, and ends, before relaxing and in 2 cells of its face, in O, Co at 0.7 Å, Cr at 1.3 Å, Co at 1.8 Å", "the potential has no spin, and was given Y in place of Er, Zn in place of Co and Ga in place of Cr"], "other_endings": ["1 more pair of endings gave no result in DFT"], "bonding": "shortest distance across 2.89 Å (O–Rb, the film's atom first); contacts within 1.17 times their covalent radii and 0.7 Å of both atoms' shortest: O–Rb 3.3 per nm² at 2.89–2.95 Å", "magnetism": ["bulk CoCr₂O₄ is ferrimagnetic, with 2.6 µB on Co (opposed) and 2.8 µB on Cr and 3.0 µB for each formula unit, which came lowest from 7 collinear starts in VASP's r²SCAN before it was relaxed, by 5 meV for each magnetic atom; longer and non-collinear orders weren't tried, and the real crystal's may differ", "in our DFT code's spheres, which differ from VASP's, its magnetic atoms nearest the interface have 2.2 µB on Cr and 2.3 µB on Co, against 2.2 µB on Cr and 2.3 µB on Co at the bare face; inside the slab they have 2.4 µB on Cr and 2.4 µB on Co", "with spins started as in the bulk, the joined cell has 48.1 µB, and its parts 48.0"], "moments_of_the_structures_atoms_bohr_magnetons": [-0.0, -0.0, -0.0, 0.0, 0.0, -0.0, -0.0, -0.0, 0.0, -0.0, -0.0, 0.0, 0.0, -0.0, -0.0, 0.0, -0.0, -0.04, -0.02, 0.0, 0.0, -0.04, -0.02, -0.0, 0.0, -0.0, -0.0, 0.0, 0.0, -0.0, -0.0, -0.0, 0.0, -0.0, -0.0, 0.0, 0.0, -0.0, -0.0, 0.0, -0.0, -0.03, -0.02, 0.0, 0.0, -0.04, -0.02, 0.0, -0.0, -0.0, -0.0, 0.0, 0.0, -0.0, -0.0, -0.0, 0.0, -0.0, -0.0, 0.0, 0.0, -0.0, -0.0, 0.0, -0.0, -0.04, -0.02, 0.0, 0.0, -0.04, -0.01, 0.0, -0.13, -2.29, 2.17, -2.31, -0.05, -0.04, -0.06, -0.04, -0.09, 0.01, 0.04, 2.39, 2.34, 2.31, 2.33, 2.34, 2.39, -0.04, -0.0, -0.02, -0.04, -0.03, -0.04, -0.05, -0.04, -2.4, -2.38, 2.38, 2.4, -2.4, -2.39, -0.03, -0.03, -0.03, -0.04, -0.03, -0.04, -0.04, -0.04, 2.42, 2.43, 2.41, 2.42, 2.43, 2.41, -0.04, -0.04, -0.03, -0.03, -0.03, -0.03, -0.03, -0.03, -2.39, -2.39, 2.4, 2.4, -2.39, -2.39, -0.03, -0.03, -0.03, -0.03, -0.03, -0.03, -0.04, -0.04, 2.42, 2.43, 2.41, 2.42, 2.43, 2.41, -0.04, -0.04, -0.03, -0.03, -0.04, -0.03, -0.03, -0.03, -2.39, -2.39, 2.41, 2.38, -2.4, -2.39, -0.05, -0.04, -0.04, -0.04, -0.03, -0.03, -0.03, -0.04, 2.36, 2.46, 2.41, 2.37, 2.39, 2.38, 0.03, -0.02, -0.07, -0.15, -0.05, -0.06, -0.06, -2.28, 2.2, -2.3, -0.09], "structure": {"cell_A": [[-5.137, -2.966, 0.0], [5.137, -8.898, 0.0], [0.0, 0.0, 56.0]], "symbols": "Rb O O Er Er O O Rb Rb O O Er Er O O Rb Rb O O Er Er O O Rb Rb O O Er Er O O Rb Rb O O Er Er O O Rb Rb O O Er Er O O Rb Rb O O Er Er O O Rb Rb O O Er Er O O Rb Rb O O Er Er O O Rb O Co Cr Co O O O O O O O Cr Cr Cr Cr Cr Cr O O O O O O O O Co Co Cr Cr Co Co O O O O O O O O Cr Cr Cr Cr Cr Cr O O O O O O O O Co Co Cr Cr Co Co O O O O O O O O Cr Cr Cr Cr Cr Cr O O O O O O O O Co Co Cr Cr Co Co O O O O O O O O Cr Cr Cr Cr Cr Cr O O O O O O O Co Cr Co O", "substrate_atoms": 72, "positions_from_the_learned_potential_A": [[-0.13, -6.01, 6.7], [-1.67, -6.89, 8.65], [1.65, -6.96, 8.54], [1.72, -4.94, 9.64], [-0.01, -7.91, 9.79], [0.02, -5.92, 10.93], [3.39, -5.95, 10.88], [1.71, -6.92, 12.98], [-1.71, -6.92, 12.98], [-0.0, -7.91, 15.08], [1.71, -4.94, 15.08], [-1.71, -8.9, 16.21], [0.0, -5.93, 16.21], [1.71, -6.92, 17.34], [-1.71, -6.92, 17.34], [1.71, -4.94, 19.44], [0.0, -7.91, 19.44], [-0.03, -5.95, 21.44], [-1.69, -8.88, 21.49], [-1.73, -6.93, 22.76], [1.71, -6.92, 22.61], [1.67, -4.97, 23.73], [0.06, -7.88, 23.83], [0.15, -5.8, 25.79], [-1.84, -3.04, 6.7], [-3.38, -3.93, 8.65], [-0.07, -3.99, 8.54], [0.01, -1.97, 9.64], [-1.73, -4.95, 9.79], [-1.69, -2.95, 10.93], [1.67, -2.98, 10.88], [0.0, -3.95, 12.98], [-3.42, -3.95, 12.98], [-1.71, -4.94, 15.08], [-0.0, -1.98, 15.08], [-3.42, -5.93, 16.21], [-1.71, -2.97, 16.21], [0.0, -3.95, 17.34], [-3.42, -3.95, 17.34], [0.0, -1.98, 19.44], [-1.71, -4.94, 19.44], [-1.74, -2.98, 21.44], [-3.4, -5.91, 21.49], [-3.45, -3.97, 22.74], [0.0, -3.95, 22.62], [-0.05, -2.0, 23.74], [-1.67, -4.91, 23.81], [-1.69, -2.98, 25.76], [1.58, -8.97, 6.7], [0.04, -9.86, 8.65], [3.36, -9.92, 8.54], [3.43, -7.9, 9.64], [1.7, -10.88, 9.79], [1.73, -8.88, 10.93], [5.1, -8.92, 10.88], [3.42, -9.89, 12.98], [0.0, -9.89, 12.98], [1.71, -10.88, 15.08], [3.42, -7.91, 15.08], [0.0, -11.86, 16.21], [1.71, -8.9, 16.21], [3.42, -9.89, 17.34], [0.0, -9.89, 17.34], [3.42, -7.91, 19.44], [1.71, -10.88, 19.44], [1.68, -8.91, 21.44], [0.02, -11.85, 21.49], [-0.02, -9.89, 22.75], [-1.71, -0.99, 22.62], [3.37, -7.93, 23.74], [1.75, -10.84, 23.82], [1.84, -8.82, 25.76], [-3.42, -4.58, 49.3], [-4.5, -3.62, 48.09], [-2.28, -5.19, 48.09], [1.31, -5.38, 47.26], [-0.6, -5.31, 47.16], [-2.85, -6.71, 47.02], [-2.87, -3.95, 46.74], [4.65, -8.49, 46.99], [2.26, -6.94, 46.92], [-0.29, -2.31, 46.76], [-0.29, -8.28, 46.85], [-3.74, -5.35, 45.69], [-1.2, -3.8, 45.83], [-1.0, -0.86, 45.7], [1.32, -8.15, 45.8], [-1.12, -9.85, 46.13], [-1.23, -6.91, 45.85], [-2.0, -5.42, 44.8], [3.03, -8.42, 44.89], [-1.86, -2.35, 44.65], [0.5, -1.06, 44.52], [0.44, -3.78, 44.69], [-1.9, -8.36, 44.71], [0.39, -6.94, 44.64], [0.45, -9.68, 44.78], [-3.73, -2.33, 44.05], [1.41, -5.38, 44.02], [-0.35, -2.45, 43.39], [-0.39, -8.4, 43.47], [3.06, -8.38, 42.86], [-2.05, -5.42, 42.83], [1.2, -2.48, 42.18], [-1.12, -3.8, 42.19], [-1.14, -1.11, 42.17], [1.2, -8.41, 42.18], [-1.12, -9.73, 42.19], [-1.14, -7.04, 42.17], [-3.78, -2.47, 42.09], [1.36, -5.44, 42.09], [-2.06, -2.46, 41.04], [0.5, -0.98, 41.04], [0.5, -9.88, 41.04], [3.07, -5.43, 41.04], [0.5, -6.91, 41.04], [0.5, -3.95, 41.04], [-0.35, -2.45, 40.0], [-0.35, -8.38, 40.0], [-0.19, -11.35, 39.91], [2.12, -10.03, 39.9], [-2.99, -3.82, 39.91], [-0.19, -5.41, 39.91], [2.12, -4.09, 39.9], [2.15, -6.78, 39.91], [3.07, -8.4, 39.28], [-2.07, -5.44, 39.28], [-3.78, -2.46, 38.66], [1.36, -5.43, 38.66], [-0.35, -8.39, 38.04], [-0.35, -2.45, 38.04], [-2.23, -2.48, 37.41], [-4.54, -3.8, 37.42], [0.57, -10.01, 37.41], [2.91, -5.44, 37.41], [0.6, -6.76, 37.42], [0.57, -4.08, 37.41], [3.07, -8.4, 37.32], [-2.06, -5.44, 37.32], [4.79, -8.39, 36.28], [2.22, -9.88, 36.28], [2.21, -6.91, 36.28], [-0.35, -5.43, 36.28], [2.22, -3.95, 36.28], [-2.92, -3.95, 36.28], [-3.78, -2.45, 35.24], [1.36, -5.42, 35.24], [1.52, -8.38, 35.14], [3.83, -7.06, 35.14], [-1.28, -0.85, 35.15], [-3.62, -5.41, 35.14], [-1.3, -4.09, 35.14], [-1.28, -6.78, 35.15], [-0.35, -8.42, 34.5], [-0.35, -2.46, 34.53], [3.05, -8.42, 33.87], [-2.06, -5.44, 33.95], [1.49, -5.47, 33.3], [-3.73, -2.44, 33.32], [4.7, -8.49, 32.66], [2.31, -9.75, 32.6], [2.35, -7.06, 32.53], [-0.43, -5.39, 32.79], [-2.73, -6.79, 32.66], [-2.83, -4.08, 32.62], [-0.39, -8.43, 32.44], [-0.31, -2.41, 32.52], [1.42, -8.34, 31.22], [-1.04, -10.04, 31.52], [-1.02, -6.82, 31.65], [-3.65, -5.49, 31.51], [-1.13, -3.95, 31.68], [-1.24, -1.0, 31.49], [3.18, -8.41, 30.45], [-1.89, -5.44, 30.54], [0.32, -7.01, 30.32], [0.48, -9.81, 30.39], [-1.86, -2.5, 30.3], [0.52, -1.27, 30.15], [0.52, -3.9, 30.57], [-3.77, -2.52, 30.13], [-0.26, -2.76, 29.28], [-0.1, -5.45, 29.35], [-0.32, -4.05, 28.02]], "relaxed_positions_A": [[-0.13, -6.01, 6.7], [-1.67, -6.89, 8.65], [1.65, -6.96, 8.54], [1.72, -4.94, 9.64], [-0.01, -7.91, 9.79], [0.02, -5.92, 10.93], [3.39, -5.95, 10.88], [1.71, -6.92, 12.98], [-1.71, -6.92, 12.98], [0.0, -7.91, 15.08], [1.71, -4.94, 15.08], [-1.71, -8.9, 16.21], [0.0, -5.93, 16.21], [1.71, -6.92, 17.34], [-1.71, -6.92, 17.34], [1.71, -4.94, 19.44], [0.0, -7.91, 19.44], [-0.03, -5.95, 21.51], [-1.69, -8.88, 21.56], [-1.73, -6.93, 22.75], [1.71, -6.92, 22.62], [1.66, -4.97, 23.71], [0.06, -7.88, 23.82], [0.14, -5.83, 25.72], [-1.84, -3.04, 6.7], [-3.38, -3.93, 8.65], [-0.07, -3.99, 8.54], [0.01, -1.97, 9.64], [-1.73, -4.95, 9.79], [-1.69, -2.95, 10.93], [1.67, -2.98, 10.88], [0.0, -3.95, 12.98], [-3.42, -3.95, 12.98], [-1.71, -4.94, 15.08], [0.0, -1.98, 15.08], [-3.42, -5.93, 16.21], [-1.71, -2.97, 16.21], [0.0, -3.95, 17.34], [-3.42, -3.95, 17.34], [0.0, -1.98, 19.44], [-1.71, -4.94, 19.44], [-1.75, -2.98, 21.51], [-3.4, -5.91, 21.56], [-3.45, -3.97, 22.74], [0.0, -3.95, 22.62], [-0.06, -2.01, 23.72], [-1.66, -4.91, 23.8], [-1.68, -2.99, 25.68], [1.58, -8.97, 6.7], [0.04, -9.86, 8.65], [3.36, -9.92, 8.54], [3.43, -7.9, 9.64], [1.7, -10.88, 9.79], [1.73, -8.88, 10.93], [5.1, -8.92, 10.88], [3.42, -9.89, 12.98], [0.0, -9.89, 12.98], [1.71, -10.88, 15.08], [3.42, -7.91, 15.08], [0.0, -11.86, 16.21], [1.71, -8.9, 16.21], [3.42, -9.89, 17.34], [0.0, -9.89, 17.34], [3.42, -7.91, 19.44], [1.71, -10.88, 19.44], [1.68, -8.92, 21.51], [0.02, -11.85, 21.56], [-0.02, -9.9, 22.75], [-1.72, -0.99, 22.63], [3.36, -7.94, 23.73], [1.75, -10.84, 23.82], [1.8, -8.84, 25.71], [-3.39, -4.55, 49.26], [-4.47, -3.6, 48.05], [-2.25, -5.16, 48.05], [1.34, -5.35, 47.22], [-0.57, -5.28, 47.12], [-2.82, -6.68, 46.98], [-2.84, -3.93, 46.7], [4.68, -8.47, 46.95], [2.3, -6.92, 46.88], [-0.26, -2.29, 46.72], [-0.26, -8.26, 46.81], [-3.71, -5.33, 45.65], [-1.17, -3.77, 45.79], [-0.97, -0.84, 45.66], [1.35, -8.12, 45.76], [-1.09, -9.82, 46.09], [-1.2, -6.88, 45.81], [-1.97, -5.39, 44.76], [3.06, -8.39, 44.85], [-1.83, -2.33, 44.61], [0.53, -1.04, 44.48], [0.47, -3.76, 44.65], [-1.87, -8.34, 44.67], [0.42, -6.91, 44.6], [0.48, -9.66, 44.73], [-3.7, -2.31, 44.01], [1.44, -5.35, 43.98], [-0.32, -2.42, 43.35], [-0.36, -8.37, 43.43], [3.09, -8.36, 42.82], [-2.02, -5.4, 42.78], [1.23, -2.45, 42.14], [-1.09, -3.77, 42.14], [-1.11, -1.09, 42.13], [1.23, -8.39, 42.14], [-1.09, -9.7, 42.14], [-1.11, -7.02, 42.13], [-3.75, -2.45, 42.05], [1.39, -5.41, 42.05], [-2.03, -2.44, 41.0], [0.53, -0.96, 41.0], [0.53, -9.85, 41.0], [3.1, -5.4, 41.0], [0.53, -6.89, 41.0], [0.53, -3.92, 41.0], [-0.32, -2.43, 39.96], [-0.32, -8.36, 39.96], [-0.16, -11.32, 39.87], [2.15, -10.0, 39.86], [-2.96, -3.79, 39.87], [-0.16, -5.39, 39.87], [2.15, -4.07, 39.86], [2.18, -6.76, 39.87], [3.1, -8.38, 39.24], [-2.03, -5.41, 39.24], [-3.75, -2.44, 38.62], [1.39, -5.4, 38.62], [-0.32, -8.36, 38.0], [-0.32, -2.43, 38.0], [-2.2, -2.45, 37.37], [-4.51, -3.77, 37.38], [0.6, -9.98, 37.37], [2.94, -5.42, 37.37], [0.63, -6.74, 37.38], [0.6, -4.05, 37.37], [3.1, -8.38, 37.28], [-2.03, -5.41, 37.28], [4.82, -8.37, 36.24], [2.25, -9.85, 36.24], [2.24, -6.89, 36.24], [-0.32, -5.4, 36.24], [2.25, -3.92, 36.24], [-2.89, -3.92, 36.24], [-3.75, -2.43, 35.19], [1.39, -5.39, 35.19], [1.55, -8.36, 35.1], [3.86, -7.04, 35.1], [-1.25, -0.83, 35.11], [-3.58, -5.39, 35.1], [-1.27, -4.07, 35.1], [-1.25, -6.76, 35.11], [-0.32, -8.39, 34.44], [-0.32, -2.44, 34.48], [3.09, -8.38, 33.84], [-2.03, -5.42, 33.89], [1.46, -5.44, 33.23], [-3.73, -2.42, 33.23], [4.67, -8.42, 32.63], [2.36, -9.72, 32.58], [2.36, -7.04, 32.55], [-0.45, -5.41, 32.71], [-2.77, -6.77, 32.65], [-2.8, -4.07, 32.63], [-0.3, -8.43, 32.47], [-0.27, -2.43, 32.53], [1.42, -8.38, 31.34], [-1.09, -9.95, 31.45], [-1.07, -6.89, 31.56], [-3.67, -5.45, 31.5], [-1.14, -3.94, 31.6], [-1.16, -0.96, 31.45], [3.16, -8.41, 30.46], [-1.91, -5.42, 30.53], [0.37, -7.05, 30.33], [0.54, -9.86, 30.42], [-1.81, -2.52, 30.32], [0.5, -1.22, 30.25], [0.51, -3.86, 30.5], [-3.73, -2.53, 30.21], [-0.28, -2.79, 29.16], [-0.1, -5.47, 29.42], [-0.32, -4.15, 28.03]], "largest_force_eV_per_A": 0.046}, "notes_on_the_results": {"warnings": ["Alone, the slab of RbErO₂ has states deep in its gap, as a face that isn't fully reconstructed does. Its bare levels, the dipole and the work may therefore be far from a real surface's, and so may the line-up where the crystals hardly bond.", "Alone, the slab of CoCr₂O₄ has states deep in its gap, as a face that isn't fully reconstructed does. Its bare levels, the dipole and the work may therefore be far from a real surface's, and so may the line-up where the crystals hardly bond.", "The joined cell has next to no gap in r²SCAN, so the offsets depend on how the states there are filled.", "The joined cell has rearranged, moving an atom of Co in CoCr₂O₄ by 2.2 Å, and another search could end elsewhere.", "Alone, the slab of CoCr₂O₄ has rearranged, moving an atom of Co by 2.3 Å, much as in the joined cell. Its bare levels are that slab's, and the work is measured against it."]}, "run_times": ["structure search with the learned potential PET-MAD and D3 (184 atoms): 586 s on 16 vCPUs (AMD EPYC).", "r²SCAN+rVV10 potentials and edges of a bulk crystal in our DFT code, 2 runs (4 to 14 atoms): 5 to 11 s each on 16 vCPUs (AMD EPYC).", "HSE06 band edges of a bulk crystal in our DFT code (4 atoms): 30 s on 16 vCPUs (Intel Xeon).", "HSE06 band edges of a bulk crystal in our DFT code (14 atoms): 33 s on 16 vCPUs (AMD EPYC).", "r²SCAN+rVV10 relaxation of a slab in our DFT code, 2 runs (184 atoms): 1,511 to 3,792 s each on 60 vCPUs (AMD EPYC, Intel Xeon).", "r²SCAN+rVV10 single point of a slab in our DFT code (184 atoms): 735 s on 60 vCPUs (Intel Xeon).", "r²SCAN+rVV10 relaxation of a slab in our DFT code, 3 runs (72 to 112 atoms): 167 to 3,005 s each on 16 vCPUs (Intel Xeon).", "r²SCAN+rVV10 single point of a slab in our DFT code, 3 runs (72 to 112 atoms): 25 to 425 s each on 16 vCPUs (AMD EPYC, Intel Xeon).", "r²SCAN+rVV10 relaxation of a slab in our DFT code, with no result: 16,903 s on 60 vCPUs (Intel Xeon)."]}